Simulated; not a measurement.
{"reaction": "WH2Cl4 + H2 → WH3Cl3 + HCl", "what": "Hydrogenolysis in the gas: one H of H2 takes the place of Cl on W, and that leaves with the other.", "about": "One reaction of two uncharged molecules in the gas. The first is a precursor for atomic layer or chemical vapour deposition, a fragment of one or the product of its earlier exchanges, and the other a co-reactant, etchant, by-product or radical that it may meet. Such reactions run where doses overlap, and are only analogues of those on a surface. The reaction was listed by rule, so the same pair may react faster in another way, and its molecules may never have been made. Each is taken as a monomer, though some, such as BH3 and many of Al's, dimerise. Formulas show which atoms are joined, and no multiple bonds.", "method": {"program": "PySCF 2.15.1, in Gaussian basis sets with density fitting. Elements beyond Kr have scalar-relativistic core potentials, and lighter ones no relativity.", "search": "The learned potential OrbMol-v2 searched each molecule's shapes, conformers and spins. It sought the path from random guesses with the bonds half made, and by drawing the free molecules together, and followed each saddle down on both sides. Isomers of one complex are taken to interconvert freely.", "structures": "The lowest few forms of each molecule and the lowest path's saddles were relaxed in ωB97X-D3(BJ), in def2-TZVP with def2-SVP on C and H. So were that path's intermediates, and the reactants' complex and the deepest one where the potential binds them by over 34 kJ/mol, in one whole spin. That functional also gave the harmonic vibrations (by finite differences), the dipoles, the Mayer bond orders and the Hirshfeld charges, whose free atoms are spherical, spin-restricted Hartree–Fock ones. A structure that is marked as repeated is ωB97X-V's instead, as are its vibrations.", "energies": "Single points on those structures in def2-TZVPD, with no counterpoise correction. ωB97M-V is the main method, and each molecule has the spin that is lowest in it. Open shells are unrestricted, and so is a singlet saddle, pair's complex or molecule with a partly filled d shell, where ωB97X-D3(BJ) finds that lower. Those states were tested for stability only in that functional, from which the others start. The d⁰ molecules of Cr, Ru and Os were tested too, unless a doubt says otherwise, but are taken as open shells only where all four functionals prefer that by 8 kJ/mol or more, since exact exchange favours it. Other singlet molecules are restricted and untested. r²SCAN has no exact exchange, and usually puts barriers too low. Spin–orbit coupling is left out, but for the levels of free O, OH and halogen atoms, which are from separate first-order PBE0 runs in our DFT code.", "CCSD(T)": "On restricted Hartree–Fock orbitals with a frozen core, in def2-TZVPP, plus MP2's change on going to def2-QZVPP. It isn't extrapolated to a complete basis. Transition metals' outer s and p shells, and the d shells of Ga to Br and In to I, are correlated in these valence bases with no counterpoise correction, which overbinds their saddles and complexes (by up to 26 kJ/mol, or 39%, in a few tests in MP2).", "thermal_terms": "Ideal gases at 1 bar, of rigid rotors with unscaled harmonic vibrations, each in one conformer. The entropy of modes under about 100 cm⁻¹ is damped by Grimme's formula. All the methods share these terms."}, "known_errors": ["Against measurements on small molecules, ωB97M-V missed three of our five marks. Its reaction enthalpies are off by 7 kJ/mol on average (8%) in 27 cases with no transition metal, which passed, and by 20 (24%) in 14 with one, which missed. Its 16 rates of abstraction are off threefold on average, which passed. Its 12 other rates are off twentyfold, and their changes between like cases by 106%, which missed. The worst are its only two of transition metals: Ti(NMe2)4 with NH3 is ten million times too slow, for no known reason, and Fe(CO)4 with H2, which changes spin, 20,000 times too fast. Its 20 activation energies are off by 7 kJ/mol (42%), which missed. In that order CCSD(T), which lacks that Ti case, is off by 6%, 16%, elevenfold, eightfold and 21%. Four more cases have no calculated rate. Nearly all the rates are of silanes and germanes, and none is of Mo, W, Ru, Rh or Ir, nor of an exchange between centres, a silylation, an addition to an oxo or a transfer of O.", "In 47 random cases with a rate, most of them small, a separate search from other random starts gave one over ten times higher in 1 (2%), by 300,000 times, and over ten times lower in 2.", "DFT refines only the potential's lowest saddle for a stage, unless that fails. "], "molecules": {"WH2Cl4": {"spin": "singlet", "reacting_bonds": ["W–Cl 2.29 Å, order 1.09"], "charges_e": ["W +0.48"], "dipole_D": 0.08, "symmetry_number": 2}, "H2": {"spin": "singlet", "reacting_bonds": ["H–H 0.76 Å, order 1.00"], "dipole_D": 0.0, "symmetry_number": 2}, "WH3Cl3": {"search": "This form is from a further search, which made its ligands change places. It's 38 kJ/mol under the first search's in ωB97M-V, from which the path was sought.", "spin": "singlet", "reacting_bonds": ["W–H 1.66 Å, order 0.89"], "charges_e": ["W +0.44"], "dipole_D": 0.54, "symmetry_number": 3}, "HCl": {"spin": "singlet", "reacting_bonds": ["H–Cl 1.28 Å, order 0.99"], "dipole_D": 1.26, "symmetry_number": 1}}, "reaction_enthalpy_at_298_K_kJ_mol": {"ωB97M-V": 19.5, "PW6B95-D3(BJ)": 36.8, "PBE0-D3(BJ)": 27.0, "r²SCAN-D4": 46.0, "CCSD(T)": 27.1, "range": "26.5 kJ/mol, 85% of their mean size", "signs": "agree"}, "of_which_zero_point_kJ_mol": 10.3, "reaction_entropy_at_298_K_J_mol_K": 21.6, "ωB97M-V_reaction_free_energy_at_1_bar_kJ_mol": {"100 °C": 11.4, "200 °C": 9.4, "300 °C": 7.7, "400 °C": 6.1}, "paths": [{"whole_spin": "singlet", "tries": 192, "path": "The lowest found, which DFT didn't confirm whole, so it has no rate. A lower one may exist.", "stages": [{"no_saddle_in_DFT": "The potential has one between the reactants' complex and the products' complex. DFT converged one from it, but its descents didn't reach those minima.", "electronic_energy_of_the_potentials_saddle_over_the_free_reactants_kJ_mol": {"ωB97M-V": 64.4, "PW6B95-D3(BJ)": 71.0, "PBE0-D3(BJ)": 56.1, "r²SCAN-D4": 59.1, "range": "14.9 kJ/mol, 24% of their mean size", "signs": "agree"}}]}], "doubts": ["Some of these results are doubtful; see the notes after them."], "notes_on_the_results": {"doubts": ["In DFT a singlet complex of the two, or a descent from their saddle, relaxed to a form with a new H–H bond, which isn't listed. So the pair may lose H2 instead of giving these products."]}, "run_times": ["search over shapes, conformers and spins, with the learned potential OrbMol-v2, 4 runs (2 to 7 atoms): 10 to 27 s each on 4 vCPUs (AMD EPYC, Intel Xeon).", "ωB97X-D3(BJ) relaxations and vibrations, and single points in four functionals, in PySCF, 5 runs (7 atoms): 278 to 476 s each on 8 vCPUs (AMD EPYC, Intel Xeon).", "search for forms with the ligands in other places, with the learned potential OrbMol-v2, 3 runs (7 atoms): 19 to 40 s each on 4 vCPUs (AMD EPYC, Intel Xeon).", "ωB97X-D3(BJ) relaxations and vibrations, and single points in four functionals, in PySCF, 2 runs (2 atoms): 8 s each on 4 vCPUs (AMD EPYC).", "search for a reaction's path, with the learned potential OrbMol-v2, 2 runs (9 atoms): 148 to 318 s each on 16 vCPUs (AMD EPYC).", "ωB97X-D3(BJ) saddle search and vibrations, and single points in four functionals, in PySCF (9 atoms): 1,937 s on 8 vCPUs (AMD EPYC).", "ωB97X-D3(BJ) relaxation of a complex, its vibrations, and single points in four functionals, in PySCF (9 atoms): 502 s on 8 vCPUs (AMD EPYC).", "ωB97X-V relaxation of a complex, its vibrations, and single points in four functionals, in PySCF (9 atoms): 601 s on 32 vCPUs (AMD EPYC).", "CCSD(T) in a triple-zeta basis, and MP2 in that and a quadruple-zeta one, in PySCF, 2 runs (7 atoms): 504 to 568 s each on 8 vCPUs (AMD EPYC).", "CCSD(T) in a triple-zeta basis, and MP2 in that and a quadruple-zeta one, in PySCF, 2 runs (2 atoms): 4 s each on 4 vCPUs (AMD EPYC)."]}